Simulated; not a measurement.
{"property": "nucleation of a metal on a surface: a small cluster, flat against heaped", "metal": "W", "atoms": 3, "substrate": "α-cristobalite SiO₂(101) with 4.9 F per nm²", "series": ["W clusters on α-cristobalite SiO₂(101) with 4.9 F per nm², by the number of atoms", "Clusters of 3 atoms on α-cristobalite SiO₂(101) with 4.9 F per nm², by the metal", "Clusters of 3 W atoms, by the substrate"], "slab": "The slab was cut from the bulk crystal, with two sheets of tetrahedra. Its lowest layers are held at the bulk's places, and their cut bonds are capped with H. Its top was annealed with the learned potential PET-MAD-S 1.6, and r²SCAN+rVV10 then chose among several forms. Its cell has 104 atoms.", "method": "Plane-wave PAW DFT, with a dipole correction, a 2×2 k-mesh and 0.03 eV of Gaussian smearing, from which the energies are extrapolated to none. r²SCAN+rVV10 (cutoff 570 eV) chose the structures. PBEsol (510 eV) and rev-vdW-DF2 (510 eV) relaxed those again wherever they give a value, with no wider search. All are on r²SCAN+rVV10's lattice. In the DFT code each final energy had a search for lower electronic states with collinear spins, which doesn't try every magnetic order. There is no spin–orbit, zero-point or thermal term, and no vibrations were calculated. The free atom is in each method's lowest state, which needn't be the real atom's.", "search": "The learned potentials PET-MAD-S v1.6.0 and PET-OMat-S v1.0.0 (with D3) and a third one relaxed 370 random, grown and altered starts, and any that split or came within 4.3 Å of its periodic image was dropped. r²SCAN+rVV10 at 450 eV on a 1×1 k-mesh shifted off Γ began to relax 21 of their low structures, and went on with 7, of which 3 had the full settings. A potential also chose some of the relaxations' steps, but every structure here ends on DFT's own forces (at most 0.06 eV/Å, or 0.08 in the other relaxed methods).", "definitions": "A cluster is heaped if an atom sits on top of others, or stands over 1.2 Å above one and clearly further from the slab, so an upright one counts. Any other is called flat, and can be tilted, puckered or even three-dimensional. Either may be a saddle. One under which a bond of the slab has parted counts apart, as reacted. Reactions, alloying and defects weren't searched for. But for their difference, the energies are of the lower of flat and heaped, and a positive binding is a gain.", "known_errors": "This method missed our own marks against measurements. In r²SCAN+rVV10, dimers' binding on metals had a median error of 47% (0.09 eV; always guessing the measured median gives 34%), too strong in 6 of 14, with the right sign in 10 of 11 changes over 0.1 eV. Lone atoms' binding, nearly all on metals, had a median error of 26% (0.53 eV; always guessing the measured median gives 15%), too strong in 21 of 26, with the right sign in 48 of 62 changes over 0.1 eV. Whether the flat cluster of six is the lower gave the observed wetting in 50 of 59 pairs, and wrongly said 'wets' in 9 and 'does not wet' in 0, while guessing that metals alone are wetted gets 50. No nitride, silica or passivated face was among these. A search of twice the effort from another seed, on 25 random pairs of this sort, ended over 0.1 eV lower for 8 of 129 structures and as much higher for 1 (by at most 1.2 eV, or 11% of that one's binding against free atoms). It found 6 forms that the first hadn't, and missed 3. With a denser mesh (and a metal one layer thicker) or a wider sheet, the binding per atom of 12 clusters of four against free atoms moved by at most 0.09 eV (2%). Heaped less flat moved by at most 0.11 eV (10% of its mean size), but for one case whose new search missed the lowest heap, by 2.0 eV.", "doubts": ["Some of these results are doubtful; see the notes after them."], "note": "Its flat form's atoms differ in height by 1.1 Å, so that form isn't a level layer.", "energies_eV": {"binding per atom, against lone adatoms": {"r²SCAN+rVV10": 2.96, "PBEsol": 4.04}, "binding of the last atom, against a lone adatom": {"r²SCAN+rVV10": 4.57, "PBEsol": 5.77}, "energy per atom over the bulk metal": {"r²SCAN+rVV10": 5.13, "PBEsol": 5.02}, "binding per atom, against free atoms": {"r²SCAN+rVV10": 3.22, "PBEsol": 4.12}}, "agreement_on_the_sign": {"binding per atom, against lone adatoms": "all 2 methods agree"}, "changes_of_form": ["In rev-vdW-DF2 the flat cluster reacted with the surface."], "reacted_over_the_lowest_intact_in_r²SCAN+rVV10_eV": -1.82, "structures_in_r²SCAN+rVV10": {"surface_cell_ang": [[12.86, 0.0], [-2.05, 12.69]], "flat": {"shape": "planar", "raised_atoms": 0, "distances_between_neighbours_ang": [2.25, 2.31, 2.33], "each_atom's_nearest_in_the_slab_ang": ["F 2.39", "F 2.17", "O 2.40, Si 2.41"], "heights_over_the_clean_slab's_highest_atom_but_H_ang": [1.41, 1.26, 0.3], "largest_move_of_a_slab_atom_but_H_ang": 1.24, "bader_charge_e": 0.85, "atoms'_Hirshfeld_moments_muB": [-0.6, 0.6, 0.0], "moment_of_the_cell_muB": 0.0, "highest_filled_and_lowest_empty_level_on_the_mesh_from_the_vacuum_eV": [-4.37, -3.37], "binding_within_the_cluster_lifted_off_and_frozen_eV": 8.12, "binding_of_that_frozen_cluster_to_the_slab_eV": 1.54, "distance_to_its_periodic_image_ang": 10.6, "atoms_from_its_middle_ang": ["W 1.18 0.41 0.42", "W -1.04 0.74 0.27", "W -0.14 -1.15 -0.69"], "nearest_slab_atoms_ang": ["F -1.58 1.56 -1.66", "F 2.91 1.39 -0.91", "O 0.05 -1.38 -3.07", "Si -0.90 0.10 -2.61", "O -1.07 -3.64 -2.37", "F 2.62 -2.71 -1.43", "Si -0.14 -2.91 -3.49"]}, "heaped": {"shape": "planar", "raised_atoms": 1, "distances_between_neighbours_ang": [2.26, 2.26, 2.29], "each_atom's_nearest_in_the_slab_ang": ["O 2.46", "F 3.29", "F 3.70"], "heights_over_the_clean_slab's_highest_atom_but_H_ang": [0.99, 1.69, 2.2], "largest_move_of_a_slab_atom_but_H_ang": 0.2, "bader_charge_e": 0.15, "atoms'_Hirshfeld_moments_muB": [0.7, -0.5, -0.2], "moment_of_the_cell_muB": 0.0, "highest_filled_and_lowest_empty_level_on_the_mesh_from_the_vacuum_eV": [-3.96, -3.14], "binding_within_the_cluster_lifted_off_and_frozen_eV": 8.17, "binding_of_that_frozen_cluster_to_the_slab_eV": 0.6, "distance_to_its_periodic_image_ang": 10.7, "atoms_from_its_middle_ang": ["W -0.13 -1.14 -0.64", "W 1.16 0.57 0.06", "W -1.04 0.58 0.57"], "nearest_slab_atoms_ang": ["O -0.71 -1.39 -3.01", "F -2.19 -2.96 -1.69", "F 3.48 -0.27 -2.12", "Si -2.04 -2.33 -3.12"]}, "reacted": {"shape": "planar", "distances_between_neighbours_ang": [2.25, 2.38, 2.38], "each_atom's_nearest_in_the_slab_ang": ["O 2.43", "O 2.53", "F 1.90"], "heights_over_the_clean_slab's_highest_atom_but_H_ang": [0.57, 0.64, 0.7], "slab_bonds_parted": {"F–Si": 1}, "largest_move_of_a_slab_atom_but_H_ang": 2.72, "bader_charge_e": 1.26, "atoms'_Hirshfeld_moments_muB": [-0.9, 0.9, 0.0], "moment_of_the_cell_muB": 0.0, "highest_filled_and_lowest_empty_level_on_the_mesh_from_the_vacuum_eV": [-5.24, -3.71], "distance_to_its_periodic_image_ang": 10.6, "atoms_from_its_middle_ang": ["W -1.32 0.04 -0.06", "W 0.55 -1.21 0.00", "W 0.77 1.16 0.06"], "nearest_slab_atoms_ang": ["F 1.44 2.39 1.34", "O -2.76 0.28 -2.01", "Si 1.02 0.76 -2.35", "O 0.84 -2.76 -1.98", "O 2.01 -0.53 -2.81", "F -4.31 -1.11 -0.63", "Si -1.81 1.04 -3.16", "O -0.37 0.37 -3.25", "F -0.63 -4.31 -0.62"]}}, "lone_adatom": {"binding_against_the_free_atom_eV": {"r²SCAN+rVV10": 0.26, "PBEsol": 0.08, "rev-vdW-DF2": 0.22}, "in_r²SCAN+rVV10": {"each_atom's_nearest_in_the_slab_ang": ["F 3.50"], "heights_over_the_clean_slab's_highest_atom_but_H_ang": [1.15], "largest_move_of_a_slab_atom_but_H_ang": 0.03, "bader_charge_e": 0.09, "atoms'_Hirshfeld_moments_muB": [5.7], "moment_of_the_cell_muB": 6.0, "highest_filled_and_lowest_empty_level_on_the_mesh_from_the_vacuum_eV": [-4.51, -2.5]}}, "free_atom's_unpaired_electrons": {"r²SCAN+rVV10": 6.0, "PBEsol": 6.0, "rev-vdW-DF2": 6.0, "HSE06+D3(BJ)": 6.0}, "bulk_metal_cohesive_energy_eV": {"r²SCAN+rVV10": 8.35, "PBEsol": 9.14, "rev-vdW-DF2": 8.73}, "clean_slab_in_r²SCAN+rVV10": {"band_edges_from_the_vacuum_on_a_2x2_mesh_through_Gamma_eV": [-9.39, -2.32]}, "other_runs": "Those of the lone adatom, the clean slab and the other references are in this pair's record of two atoms, and each smaller cluster's in its own.", "notes_on_the_results": {"doubts": ["With 3 W, a heaped structure that was about 0.8 eV lower on the rough settings didn't keep that form as it was relaxed further. So the heaped one that is left lies high, and the energies that would rest on it are left out.", "With 1, 2 and 3 W a reacted structure lies lower in r²SCAN+rVV10, so the intact ones that the energies use are only metastable."]}, "run_times": ["relaxations with a learned potential, and not DFT, 4 runs (107 atoms): 2 to 26 s each on one shared H100.", "search for a cluster's structures on the learned potential PET-MAD-S v1.6.0 (107 atoms): 751 s on 8 vCPUs (Intel Xeon).", "search for a cluster's structures on the learned potential PET-OMat-S v1.0.0 (107 atoms): 663 s on 8 vCPUs (Intel Xeon).", "r²SCAN+rVV10 points of a first look at a cluster, in the DFT code, 13 runs (107 atoms): 211 to 2,596 s each on 8 vCPUs (AMD EPYC, Intel Xeon).", "r²SCAN+rVV10 points of a first look at a cluster (first steps chosen on PET-OMat-S v1.0.0, corrected to them), in the DFT code, 5 runs (107 atoms): 232 to 1,323 s each on 8 vCPUs (AMD EPYC, Intel Xeon).", "r²SCAN+rVV10 points of a first look at a cluster (first steps chosen on PET-MAD-S v1.6.0, corrected to them), in the DFT code, 3 runs (107 atoms): 196 to 629 s each on 8 vCPUs (AMD EPYC).", "r²SCAN+rVV10 points that relax a cluster, in the DFT code, 6 runs (107 atoms): 163 to 2,918 s each on 8 vCPUs (AMD EPYC, Intel Xeon).", "r²SCAN+rVV10 points that relax a cluster (first steps chosen on PET-MAD-S v1.6.0, corrected to them), in the DFT code (107 atoms): 1,370 s on 8 vCPUs (Intel Xeon).", "r²SCAN+rVV10 points that relax a cluster, with the search for lower states, in the DFT code, 3 runs (107 atoms): 271 to 2,147 s each on 16 vCPUs (AMD EPYC, AMD EPYC 9755, Intel Xeon).", "PBEsol points that relax a cluster, with the search for lower states, in the DFT code, 2 runs (107 atoms): 525 to 565 s each on 16 vCPUs (Intel Xeon).", "rev-vdW-DF2 points that relax a cluster, with the search for lower states, in the DFT code, 3 runs (107 atoms): 634 to 1,266 s each on 16 vCPUs (AMD EPYC, Intel Xeon).", "r²SCAN+rVV10 single points of a cluster lifted off its slab, with the search for lower states, in the DFT code, 2 runs (3 atoms): 254 to 352 s each on 8 vCPUs (AMD EPYC 9755)."]}